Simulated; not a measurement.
{"material": "Cmcm VB(111) on Pnma BaI₂(101)", "family": "metals on semiconductors and insulators", "design": {"substrate": "BaI2", "film": "VB", "fit": 1}, "method": "One abrupt interface between two stoichiometric slabs in vacuum, at 0 K, with the film strained to the substrate. Indices are on the axes of each space group's standard setting. Each crystal was relaxed beforehand in r²SCAN+rVV10 in VASP. The learned potential PET-MAD ranked its faces and endings, and with D3 chose the arrangement, and but for magnetic metals and some other magnets set the film's thinning and inner displacements and each slab's far face, which DFT holds as they are. r²SCAN+rVV10 in our DFT code (PAW, 480 eV, dipole correction) relaxed up to 6 Å on each side of the interface, and the same atoms of each slab alone, for up to three pairs of endings. The values are those of the pair with the highest work of separation less the cost of its two cuts, which is the potential's less what the bare slabs gain in DFT. Band edges are those of the unstrained bulk crystals in HSE06, plus any spin–orbit shift from r²SCAN in VASP, lined up by the atoms' potentials in each slab's middle, and followed to the interface along any field there.", "check_against_measurements": {"summary": "The barriers were compared with published measurements on 249 pairs, whatever face was measured and with a pair's two barriers related by its measured gap, and were 0.45 eV off for electrons and 0.53 for holes (root mean square), with the largest misses on wide gaps. Their differences between two substrates under one metal beat predicting none, though for electrons only narrowly without the gaps of over 5 eV, but those between two metals on one substrate didn't: they were 0.44 eV off against 0.38, though 70% of those measured at 0.2 eV or more had the right sign. The works were compared with those of 62 pairs, mostly from liquid drops on ceramics or glass and then raised by 28% (the median by which the solid metals' calculated surface energies exceed their liquids' measured surface tensions), and were 0.76 J/m² too high on average, most of all on nitrides, SiC and diamond, and their differences were worse than predicting none (1.04 against 0.54 J/m²). The dipole is unchecked. Where two metals' barriers were calculated to differ by 0.65 eV or more, the measured difference was typically a third of that, so a ranking of metals is the calculation's, and may not hold in real contacts. The 25 electron barriers that were calculated at 0.6 eV or less, with 1.5 eV or more for holes, were 0.5 eV too low on average. About a fifth of the library was added after this comparison: most of its magnets, ordered alloys and semimetals, every crystal of over 24 atoms, and those with Pr, Nd or a noble gas. Eleven electron barriers with those metals, seven of them Cr's, were then 0.77 eV off, or 0.43 without Cr on BN, which was 2.2 eV too low. Three more were stopped unfinished.", "properties": {"electron barrier": {"bar": "missed, with an error in a change of substrate of 0.63 eV, against a bar of 0.40 and 1.31 for predicting no change", "least_change_taken_as_resolved": "0.65 eV"}, "hole barrier": {"bar": "missed, with an error in a change of substrate of 0.80 eV, against a bar of 0.40 and 1.71 for predicting no change", "least_change_taken_as_resolved": "0.8 eV"}}, "failed": {"a barrier's change between two metals on one substrate": "an error of 0.44 eV, against a bar of 0.40 and 0.38 for predicting no change", "work of separation": "an error in a change of 1.04 J/m², against a bar of 0.45 and 0.54 for predicting no change"}}, "known_limit": "Against measurements of liquid metals on crystals with a gap, this method's works of separation did worse than predicting no change. They are those of ideal, clean faces, and can be many times the measured ones, above all on diamond, SiC and nitrides.", "warnings": ["Nothing tests how far the two crystals would react in time, or whether this interface could be grown. Other faces, endings or oxygen contents can give very different values."], "substrate": {"formula": "BaI2", "space_group": "Pnma", "lattice_lengths_A": [8.895, 5.285, 10.696], "face": "(101)", "cells_in_the_ending": 1, "outer_planes_before_relaxing": "I, Ba at 0.4 Å, I at 1.0 Å, I at 1.6 Å", "on_the_relaxed_bare_face": "each element's outermost atom lies at a depth of 0.0 Å for I and 0.9 Å for Ba", "hse06_gap_eV": 3.9, "r2scan_rvv10_gap_without_spin_orbit_coupling_eV": 3.68, "spin_orbit_coupling_included": true, "bare_ionisation_energy_eV": 6.29, "bare_electron_affinity_eV": 2.39}, "film": {"formula": "VB", "space_group": "Cmcm", "lattice_lengths_A": [3.031, 7.999, 2.955], "face": "(111)", "cells_in_the_ending": 1, "outer_planes_before_relaxing": "VB, VB at 0.7 Å, VB at 2.1 Å, VB at 2.7 Å", "on_the_relaxed_bare_face": "each element's outermost atom lies at a depth of 0.0 Å for B and 0.2 Å for V", "note": "The lattice lengths are the unstrained crystal's, and the bare levels the strained film's.", "bare_work_function_eV": 4.77}, "fit": "4 cells of VB(111) on 1 of BaI₂(101), with [11-2] along [010], in 73.5 Å² and 132 atoms; the film is strained by +3.4% and +1.5% in the plane and −0.5% along its normal", "values": {"electron_barrier_eV": 1.96, "hole_barrier_eV": 1.93, "work_of_separation_J_per_m2": 0.67, "shortest_distance_across_A": 2.69, "interface_dipole_eV": 0.42}, "standard_errors": {"work_of_separation_J_per_m2": 0.02, "electron_barrier_eV": 0.06, "hole_barrier_eV": 0.06, "interface_dipole_eV": 0.12}, "definitions": {"electron_barrier_eV": "The substrate's conduction edge less the Fermi level.", "hole_barrier_eV": "The Fermi level less the substrate's valence edge.", "work_of_separation_J_per_m2": "The energy to part the interface into two relaxed slabs, with the film still strained.", "shortest_distance_across_A": "The shortest distance between an atom of the substrate and one of the film.", "interface_dipole_eV": "How far joining raises the film's levels against the substrate's, from where a common vacuum level puts them.", "standard_errors": "Rough allowances for tied endings, a field in a slab, charge in r²SCAN's bands or a semimetal's gap on the k-mesh. They aren't statistical, and leave out the method's own error."}, "search": ["the learned potential PET-MAD, with D3's dispersion, relaxed 48 placings of 3 pairs of endings, and has a work of separation of 0.77 J/m² for this one", "BaI₂ ends, before relaxing and in one cell of its face, in I, Ba at 0.4 Å, I at 1.0 Å, I at 1.6 Å", "VB ends, before relaxing and in one cell of its face, in VB, VB at 0.7 Å, VB at 2.1 Å, VB at 2.7 Å"], "other_endings": ["in the same DFT with BaI₂ ending in I, Ba at 1.4 Å, I at 2.0 Å, I at 2.6 Å, which ranks 0.00 J/m² behind: electron barrier 1.85 eV, hole barrier 2.05 eV, dipole +0.19 eV and work of separation 0.64 J/m², with a bare ionisation energy of 6.63 eV for BaI₂ and V–I nearest across (its joined cell's furthest atom, of I, moved 4.31 Å; less sure, for a rearranged joined cell)", "another pair of endings ties with the first, in this ranking or in the potential's alone, so its values could have come first"], "bonding": "shortest distance across 2.69 Å (V–I, the film's atom first); contacts within 1.17 times their covalent radii and 0.7 Å of both atoms' shortest: V–I 4.1 per nm² at 2.69–2.92 Å, V–Ba 2.7 per nm² at 3.24–3.55 Å, B–Ba 2.7 per nm² at 3.41–3.44 Å", "structure": {"cell_A": [[5.285, 0.0, 0.0], [0.0, 13.912, 0.0], [0.0, 0.0, 46.08]], "symbols": "I Ba I I I Ba Ba I I I Ba I I Ba I I I Ba Ba I I I Ba I I Ba I I I Ba Ba I I I Ba I B V V B B V V B B V V B B V V B B V V B B V V B B V V B B V V B B V V B B V V B B V V B B V V B B V V B B V V B B V V B B V V B B V V B B V V B B V V B B V V B B V V B B V V B B V V B B V V B", "substrate_atoms": 36, "positions_from_the_learned_potential_A": [[1.32, 13.37, 7.08], [3.97, 5.21, 8.06], [1.32, 7.22, 7.44], [3.96, 10.06, 8.88], [1.33, 3.17, 8.97], [3.96, 13.47, 9.17], [1.32, 9.07, 10.87], [3.96, 6.17, 11.2], [1.32, 12.62, 11.55], [3.97, 1.88, 11.91], [1.32, 3.99, 12.61], [3.96, 9.92, 13.01], [1.32, 7.14, 14.01], [3.96, 13.07, 14.42], [1.32, 1.34, 14.97], [3.96, 4.46, 15.6], [1.32, 11.11, 15.97], [3.96, 8.08, 16.05], [1.32, 3.29, 17.81], [3.96, 0.27, 17.9], [1.32, 6.92, 18.26], [3.96, 10.04, 18.89], [1.32, 12.22, 19.45], [3.96, 4.23, 19.85], [1.32, 1.45, 20.85], [3.96, 7.38, 21.26], [1.32, 9.51, 21.84], [3.98, 12.67, 22.21], [1.34, 5.33, 22.63], [3.96, 2.34, 22.93], [1.15, 11.32, 24.78], [3.92, 8.86, 24.68], [1.33, 1.85, 25.52], [3.95, 4.73, 25.69], [1.29, 6.81, 25.73], [3.82, 13.01, 25.84], [3.39, 7.84, 39.0], [5.14, 6.48, 38.78], [2.46, 5.74, 38.43], [4.34, 4.43, 38.42], [4.22, 5.66, 37.02], [3.43, 7.83, 36.83], [3.38, 3.6, 36.46], [2.58, 5.76, 36.27], [2.49, 7.02, 34.99], [4.34, 5.69, 34.81], [1.65, 4.96, 34.42], [3.49, 3.62, 34.24], [3.41, 4.89, 32.96], [2.61, 7.04, 32.79], [5.2, 6.31, 32.39], [1.77, 4.97, 32.22], [1.67, 6.24, 30.95], [3.52, 4.91, 30.74], [3.48, 7.65, 30.38], [0.02, 6.33, 30.18], [2.55, 4.1, 28.84], [1.79, 6.26, 28.83], [4.38, 5.5, 28.36], [3.49, 7.64, 28.21], [3.39, 0.88, 39.0], [5.14, 13.44, 38.78], [2.46, 12.7, 38.43], [4.34, 11.38, 38.42], [4.22, 12.62, 37.02], [3.43, 0.87, 36.83], [3.38, 10.56, 36.46], [2.58, 12.71, 36.27], [2.49, 0.06, 34.99], [4.34, 12.65, 34.81], [1.65, 11.91, 34.42], [3.49, 10.58, 34.24], [3.41, 11.85, 32.96], [2.61, 0.08, 32.79], [5.21, 13.26, 32.39], [1.77, 11.93, 32.21], [1.68, 13.2, 30.93], [3.53, 11.87, 30.73], [3.47, 0.69, 30.39], [0.05, 13.29, 30.17], [2.58, 11.06, 28.8], [1.8, 13.23, 28.76], [4.42, 12.49, 28.37], [3.54, 0.77, 28.27], [0.74, 4.36, 39.0], [2.49, 3.01, 38.78], [5.1, 2.27, 38.43], [1.7, 0.95, 38.42], [1.57, 2.18, 37.02], [0.79, 4.35, 36.83], [0.73, 0.13, 36.46], [5.23, 2.28, 36.27], [5.13, 3.54, 34.99], [1.7, 2.21, 34.81], [4.29, 1.48, 34.42], [0.85, 0.14, 34.24], [0.77, 1.41, 32.96], [5.25, 3.56, 32.79], [2.56, 2.83, 32.39], [4.42, 1.5, 32.22], [4.31, 2.76, 30.93], [0.88, 1.44, 30.74], [0.82, 4.16, 30.39], [2.67, 2.85, 30.17], [5.2, 0.64, 28.83], [4.43, 2.8, 28.75], [1.75, 2.04, 28.32], [0.92, 4.25, 28.25], [0.74, 11.32, 39.0], [2.49, 9.96, 38.78], [5.1, 9.22, 38.43], [1.7, 7.9, 38.42], [1.57, 9.14, 37.02], [0.79, 11.3, 36.83], [0.73, 7.08, 36.46], [5.23, 9.23, 36.27], [5.13, 10.5, 34.99], [1.7, 9.17, 34.81], [4.29, 8.44, 34.42], [0.85, 7.1, 34.24], [0.77, 8.37, 32.96], [5.26, 10.52, 32.78], [2.56, 9.79, 32.39], [4.41, 8.46, 32.22], [4.33, 9.72, 30.92], [0.88, 8.39, 30.74], [0.83, 11.14, 30.36], [2.7, 9.83, 30.19], [5.2, 7.57, 28.74], [4.44, 9.73, 28.74], [1.76, 9.01, 28.47], [0.9, 11.1, 28.16]], "relaxed_positions_A": [[1.32, 13.37, 7.08], [3.97, 5.21, 8.06], [1.32, 7.22, 7.44], [3.96, 10.06, 8.88], [1.33, 3.17, 8.97], [3.96, 13.47, 9.17], [1.32, 9.07, 10.87], [3.96, 6.17, 11.2], [1.32, 12.62, 11.55], [3.97, 1.88, 11.91], [1.32, 3.99, 12.61], [3.96, 9.92, 13.01], [1.32, 7.14, 14.01], [3.96, 13.07, 14.42], [1.32, 1.34, 14.97], [3.96, 4.46, 15.6], [1.32, 11.11, 15.97], [3.96, 8.08, 16.05], [1.32, 3.29, 17.81], [3.96, 0.27, 17.9], [1.32, 6.92, 18.26], [3.96, 10.04, 18.89], [1.32, 12.22, 19.45], [3.96, 4.23, 19.85], [1.32, 1.45, 20.85], [3.96, 7.38, 21.26], [1.32, 9.5, 21.8], [3.96, 12.64, 22.12], [1.34, 5.36, 22.6], [3.99, 2.34, 23.02], [1.3, 11.42, 24.66], [3.97, 8.94, 24.7], [1.38, 1.88, 25.45], [4.0, 4.8, 25.64], [1.35, 6.84, 25.71], [3.97, 13.04, 25.78], [3.36, 7.84, 39.05], [5.11, 6.49, 38.83], [2.43, 5.75, 38.48], [4.31, 4.43, 38.47], [4.19, 5.67, 37.07], [3.41, 7.83, 36.87], [3.35, 3.61, 36.51], [2.56, 5.76, 36.32], [2.47, 7.02, 35.03], [4.32, 5.69, 34.86], [1.62, 4.96, 34.46], [3.47, 3.63, 34.29], [3.39, 4.9, 33.01], [2.58, 7.04, 32.83], [5.17, 6.3, 32.44], [1.74, 4.97, 32.26], [1.64, 6.24, 31.0], [3.5, 4.9, 30.79], [3.46, 7.65, 30.42], [0.01, 6.32, 30.22], [2.55, 4.1, 28.85], [1.78, 6.26, 28.87], [4.37, 5.48, 28.39], [3.48, 7.64, 28.25], [3.36, 0.89, 39.05], [5.11, 13.44, 38.83], [2.43, 12.7, 38.48], [4.31, 11.39, 38.47], [4.19, 12.62, 37.07], [3.41, 0.88, 36.87], [3.35, 10.56, 36.51], [2.56, 12.72, 36.32], [2.47, 0.07, 35.03], [4.32, 12.65, 34.86], [1.62, 11.92, 34.46], [3.47, 10.58, 34.29], [3.39, 11.85, 33.01], [2.59, 0.08, 32.83], [5.18, 13.26, 32.44], [1.75, 11.93, 32.26], [1.65, 13.2, 30.98], [3.5, 11.86, 30.79], [3.44, 0.69, 30.42], [0.02, 13.29, 30.21], [2.57, 11.07, 28.81], [1.78, 13.22, 28.83], [4.4, 12.5, 28.37], [3.53, 0.76, 28.3], [0.72, 4.37, 39.05], [2.47, 3.01, 38.83], [5.08, 2.27, 38.48], [1.67, 0.95, 38.47], [1.55, 2.19, 37.07], [0.76, 4.35, 36.87], [0.71, 0.13, 36.51], [5.2, 2.28, 36.32], [5.11, 3.55, 35.03], [1.67, 2.22, 34.86], [4.27, 1.48, 34.46], [0.83, 0.15, 34.29], [0.74, 1.42, 33.01], [5.23, 3.56, 32.83], [2.54, 2.82, 32.44], [4.39, 1.5, 32.26], [4.28, 2.76, 30.99], [0.85, 1.43, 30.78], [0.8, 4.16, 30.42], [2.65, 2.85, 30.21], [5.21, 0.65, 28.84], [4.41, 2.8, 28.83], [1.74, 2.06, 28.34], [0.9, 4.21, 28.28], [0.72, 11.32, 39.05], [2.47, 9.97, 38.83], [5.08, 9.23, 38.48], [1.67, 7.91, 38.47], [1.55, 9.14, 37.07], [0.76, 11.31, 36.87], [0.71, 7.09, 36.51], [5.2, 9.24, 36.32], [5.11, 10.5, 35.03], [1.67, 9.17, 34.86], [4.27, 8.44, 34.46], [0.83, 7.1, 34.29], [0.74, 8.37, 33.01], [5.23, 10.52, 32.83], [2.54, 9.78, 32.44], [4.39, 8.45, 32.26], [4.3, 9.72, 30.98], [0.85, 8.38, 30.77], [0.81, 11.14, 30.4], [2.67, 9.82, 30.24], [5.2, 7.56, 28.76], [4.42, 9.73, 28.81], [1.75, 9.0, 28.5], [0.9, 11.1, 28.22]], "largest_force_eV_per_A": 0.042}, "run_times": ["structure search with the learned potential PET-MAD and D3 (132 atoms): 232 s on 16 vCPUs (AMD EPYC).", "r²SCAN+rVV10 potentials and edges of a bulk crystal in our DFT code (12 atoms): 6 s on 16 vCPUs (AMD EPYC).", "HSE06 band edges of a bulk crystal in our DFT code (12 atoms): 20 s on 16 vCPUs (AMD EPYC).", "r²SCAN+rVV10 relaxation of a slab in our DFT code, 5 runs (36 to 132 atoms): 54 to 699 s each on 16 vCPUs (AMD EPYC, Intel Xeon).", "r²SCAN+rVV10 single point of a slab in our DFT code, 5 runs (36 to 132 atoms): 47 to 255 s each on 16 vCPUs (Intel Xeon)."]}